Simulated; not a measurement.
{"formula": "Sc4RhIn12", "space_group": "Im-3m", "property": "orbital make-up of the electronic states", "method": {"name": "r²SCAN, with Löwdin's projections of the states", "program": "our DFT code", "known_error": "In our tests on 61 crystals, our DFT code and VASP agreed within 0.05 eV on a centre and 1 point on a share nine times in ten, but another choice of orbitals often changes a share by 10 to 60% of itself, and typically moves a centre by 0.1 eV, or by 0.3 for an early metal's d and 0.7 for a metal's p."}, "notes": ["Our DFT code projects the states on free atoms' orbitals, made orthogonal by Löwdin's method, and our own script averages over energy, so counts and shares are approximate.", "A shell's centre is the mean energy of the middle 80% of its filled states, over all its element's atoms, and its marks are the means around their 10% and 90% points. Its count includes its share of the bonds, so a formally empty shell has one too.", "Energies are from the Fermi level, and states are counted down to −12 eV, or −17 for Sc 3d, In 5s and In 5p. A shell may have gaps between its marks, so its centre is a mean and needn't be a level. Weight in a distant band can pull a mark far out, and the centre too.", "Densities of states are of both spins, and are converged to about 5%, except beside narrow peaks and in dips. Those at the Fermi level are averaged over about 0.1 eV, so beside a steep edge they take in its tail.", "The rest of the states lies in shells that aren't named, such as most elements' outer s, or in no orbital, as between the atoms. Most metals' empty p shells aren't projected on, so their neighbours' counts and shares take in part of that weight.", "The d shell of Sc is wide enough to take in part of the neighbours' states, so its weight in the filled states and at the Fermi level can be too high.", "These states are calculated without spin–orbit coupling, which would split In 5p."], "structure": {"cell": {"a": 9.154}, "sites": [["Sc", "8c", 0.25, 0.25, 0.25], ["Rh", "2a", 0, 0, 0], ["In", "12d", 0.25, 0, 0.5], ["In", "12e", 0.2813, 0, 0]], "relaxed_in": "r²SCAN", "starting_structure": "a guess, made by putting other elements into a known structure and scaling its cell"}, "values": {"filled_shells": {"Sc 3d": {"electrons_per_atom": 1.9, "centre_eV": -1.63, "lower_mark_eV": -5.0, "upper_mark_eV": -0.3}, "Rh 4d": {"electrons_per_atom": 8.5, "centre_eV": -2.6, "lower_mark_eV": -4.1, "upper_mark_eV": -1.1}, "In 5s": {"electrons_per_atom": 1.1, "centre_eV": -5.74, "lower_mark_eV": -9.1, "upper_mark_eV": -1.8}, "In 5p": {"electrons_per_atom": 2.1, "centre_eV": -3.38, "lower_mark_eV": -7.6, "upper_mark_eV": -0.8}}, "states_at_the_fermi_level_per_eV_per_atom": 0.34, "mean_states_per_eV_per_atom_in_ranges_from_the_fermi_level": {"−1.5 to 0 eV": 0.5, "−0.3 to 0 eV": 0.39, "0 to 0.3 eV": 0.27, "0 to 1.5 eV": 0.63}, "shares_at_the_fermi_level_percent": {"Sc 3d": 43, "In 5p": 36, "In 5s": 12, "Rh 4d": 5, "the rest": 4}, "states_at_the_fermi_level_per_eV_per_atom_of_its_element": {"Sc 3d": 0.62, "Rh 4d": 0.28, "In 5s": 0.056, "In 5p": 0.17}}, "ground_state": {"method": "r²SCAN", "program": "our DFT code", "energy_above_hull_meV_per_atom": 76, "magnetic_order": "none"}, "notes_on_the_results": {"notes": ["Within 1.5 eV of the Fermi level the density of states, per eV and atom and averaged over about 0.1 eV, is highest (1.63) at the upper end of that range. Within 1.5 eV of the Fermi level it is lowest (0.24) at +0.15 eV."]}, "run_times": {"this_property": ["Our DFT code, r²SCAN single point with density of states (17 atoms, 6×6×6 k-mesh, 10×10×10 k-mesh for the density of states): 18 s on 16 vCPUs (AMD EPYC)."]}}